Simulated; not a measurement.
{"material": "Fm-3m RbBr(100) on R-3m Ba₂NF(10-14)", "family": "junctions of semiconductors and insulators", "design": {"substrate": "Ba2NF", "film": "RbBr", "fit": 1}, "method": "One abrupt interface between two stoichiometric slabs in vacuum, at 0 K, with the film strained to the substrate. Indices are on the axes of each space group's standard setting. Each crystal was relaxed beforehand in r²SCAN+rVV10 in VASP. The learned potential PET-MAD ranked its faces and endings, and with D3 chose the arrangement, and but for magnetic metals and some other magnets set the film's thinning and inner displacements and each slab's far face, which DFT holds as they are. r²SCAN+rVV10 in our DFT code (PAW, 480 eV, dipole correction) relaxed up to 6 Å on each side of the interface, and the same atoms of each slab alone, for up to three pairs of endings. The values are those of the pair with the highest work of separation less the cost of its two cuts, which is the potential's less what the bare slabs gain in DFT. Band edges are those of the unstrained bulk crystals in HSE06, plus any spin–orbit shift from r²SCAN in VASP, lined up by the atoms' potentials in each slab's middle, and followed to the interface along any field there.", "check_against_measurements": {"summary": "The valence offsets were compared with published measurements on 103 pairs, whatever face was measured, and the conduction offsets on 40, many of them derived from measured gaps. They were 0.91 and 0.93 eV off (root mean square). Half of the valence offsets were within 0.38 eV, but 19 missed by over 1 eV, and the worst by 3.9 eV. Sorted afterwards, those with a face that is said to be made neutral by a partly filled plane, or with a warning of a field, did no better than predicting no change, and those with a gap of over 6 eV were about 1.2 eV off. The work and the dipole are unchecked. About a fifth of the library was added after this comparison: most of its magnets, ordered alloys and semimetals, every crystal of over 24 atoms, and those with Pr, Nd or a noble gas.", "properties": {"valence offset": {"bar": "missed, with a mean error in a change of 0.92 eV, against a bar of 0.35 and 1.76 for predicting no change", "least_change_taken_as_resolved": "0.95 eV"}, "conduction offset": {"bar": "missed, with a mean error in a change of 0.70 eV, against a bar of 0.35 and 1.42 for predicting no change", "least_change_taken_as_resolved": "0.95 eV"}}}, "known_limit": "Our DFT code often warns that a k-mesh, which is shifted off Γ, lacks the crystal's symmetry. For 107 bulk crystals with that warning, the HSE06 gaps were within 0.1 eV of VASP's. Its effect on the slabs is untested.", "warnings": ["Nothing tests how far the two crystals would react in time, or whether this interface could be grown. Other faces, endings or oxygen contents can give very different values."], "substrate": {"formula": "Ba2NF", "space_group": "R-3m", "lattice_lengths_A": [3.977, 3.977, 19.709], "face": "(10-14)", "cells_in_the_ending": 1, "outer_planes_before_relaxing": "Ba₂NF, Ba₂NF at 2.9 Å", "on_the_relaxed_bare_face": "each element's outermost atom lies at a depth of 0.0 Å for Ba, 0.2 Å for F and 0.3 Å for N", "hse06_gap_eV": 1.84, "r2scan_rvv10_gap_without_spin_orbit_coupling_eV": 1.1, "spin_orbit_coupling_included": true, "bare_ionisation_energy_eV": 2.84, "bare_electron_affinity_eV": 1.0}, "film": {"formula": "RbBr", "space_group": "Fm-3m", "lattice_lengths_A": [6.857, 6.857, 6.857], "face": "(100)", "cells_in_the_ending": 1, "outer_planes_before_relaxing": "RbBr, RbBr at 3.4 Å", "on_the_relaxed_bare_face": "each element's outermost atom lies at a depth of 0.0 Å for Br and 0.0 Å for Rb", "note": "The lattice lengths are the unstrained crystal's, and the bare levels the strained film's.", "hse06_gap_eV": 5.36, "r2scan_rvv10_gap_without_spin_orbit_coupling_eV": 4.85, "spin_orbit_coupling_included": true, "bare_ionisation_energy_eV": 6.44, "bare_electron_affinity_eV": 1.08}, "fit": "5 cells of RbBr(100) on 4 of Ba₂NF(10-14), with [031] along [4-40-1], in 127.5 Å² and 188 atoms; the film is strained by +4.6% and +3.8% in the plane and −0.8% along its normal", "values": {"valence_offset_eV": -3.65, "conduction_offset_eV": -0.12, "work_of_separation_J_per_m2": 0.25, "shortest_distance_across_A": 3.14, "interface_dipole_eV": -0.04, "alignment": "between types I and II, as the two conduction edges are nearly level"}, "standard_errors": {}, "definitions": {"valence_offset_eV": "The film's valence edge less the substrate's.", "conduction_offset_eV": "The film's conduction edge less the substrate's.", "work_of_separation_J_per_m2": "The energy to part the interface into two relaxed slabs, with the film still strained.", "shortest_distance_across_A": "The shortest distance between an atom of the substrate and one of the film.", "interface_dipole_eV": "How far joining raises the film's levels against the substrate's, from where a common vacuum level puts them."}, "search": ["the learned potential PET-MAD, with D3's dispersion, relaxed 32 placings, and has a work of separation of 0.31 J/m² for this one", "Ba₂NF ends, before relaxing and in one cell of its face, in Ba₂NF, Ba₂NF at 2.9 Å", "RbBr ends, before relaxing and in one cell of its face, in RbBr, RbBr at 3.4 Å"], "other_endings": [], "bonding": "shortest distance across 3.14 Å (Rb–F, the film's atom first); contacts within 1.17 times their covalent radii and 0.7 Å of both atoms' shortest: Rb–F 0.8 per nm² at 3.14 Å, Br–Ba 3.9 per nm² at 3.34–3.83 Å, Rb–N 0.8 per nm² at 3.35 Å, Rb–Ba 4.7 per nm² at 3.66–4.03 Å", "structure": {"cell_A": [[7.954, 8.015, 0.0], [-7.954, 8.015, 0.0], [0.0, 0.0, 53.76]], "symbols": "Ba N F Ba Ba N F Ba Ba N F Ba Ba N F Ba Ba N F Ba Ba N F Ba Ba N F Ba Ba N F Ba Ba N F Ba Ba N F Ba Ba N F Ba Ba N F Ba Ba N F Ba Ba N F Ba Ba N F Ba Ba N F Ba Ba N F Ba Ba N F Ba Ba N F Ba Ba N F Ba Ba N F Ba Ba N F Ba Ba N F Ba Ba N F Ba Ba N F Ba Ba N F Ba Ba N F Ba Ba N F Ba Ba N F Ba Ba N F Ba Ba N F Ba Ba N F Ba Rb Br Rb Br Rb Br Rb Br Rb Br Rb Br Rb Br Rb Br Rb Br Rb Br Rb Br Rb Br Rb Br Rb Br Rb Br Rb Br Rb Br Rb Br Rb Br Rb Br Rb Br Rb Br Rb Br Rb Br Rb Br Rb Br Rb Br Rb Br Rb Br Rb Br", "substrate_atoms": 128, "positions_from_the_learned_potential_A": [[-3.97, 8.53, 6.69], [-1.98, 10.22, 7.04], [5.98, 6.34, 6.88], [-0.01, 12.16, 6.92], [-1.99, 10.38, 9.58], [-0.0, 12.29, 9.6], [0.01, 8.25, 9.49], [5.96, 6.12, 9.71], [3.98, 4.28, 12.41], [5.97, 6.17, 12.49], [-1.99, 10.17, 12.49], [-0.0, 8.05, 12.57], [5.97, 6.25, 15.23], [-0.0, 8.14, 15.31], [0.0, 12.15, 15.31], [-1.99, 10.03, 15.39], [-3.98, 8.22, 18.05], [-1.99, 10.11, 18.13], [5.97, 6.1, 18.13], [-0.0, 12.0, 18.21], [-1.99, 10.2, 20.88], [0.0, 12.08, 20.96], [0.0, 8.08, 20.96], [-1.99, 13.97, 21.04], [3.98, 4.12, 23.77], [5.95, 6.01, 23.85], [-2.0, 9.93, 23.9], [-0.01, 15.89, 23.94], [5.91, 6.07, 26.55], [-3.93, 7.83, 26.53], [-3.71, 11.73, 26.58], [-1.88, 9.56, 26.86], [0.0, 0.51, 6.69], [1.99, 2.2, 7.04], [2.0, 6.34, 6.88], [3.97, 4.15, 6.92], [1.98, 2.36, 9.58], [3.98, 4.27, 9.6], [-3.97, 8.25, 9.49], [1.99, 6.12, 9.71], [0.0, 4.28, 12.41], [1.99, 6.17, 12.49], [1.99, 2.16, 12.49], [-3.98, 8.05, 12.57], [1.99, 6.25, 15.23], [-3.98, 8.14, 15.31], [3.98, 4.13, 15.31], [1.99, 2.01, 15.39], [0.0, 0.21, 18.05], [1.99, 2.1, 18.13], [1.99, 6.1, 18.13], [-3.98, 12.0, 18.21], [1.99, 2.18, 20.88], [3.98, 4.07, 20.96], [-3.98, 8.08, 20.96], [1.99, 5.96, 21.04], [0.06, 4.13, 23.77], [2.02, 5.94, 23.75], [-5.95, 9.99, 24.01], [3.96, 7.88, 23.82], [2.03, 6.31, 26.62], [-0.01, 15.99, 26.58], [0.21, 4.03, 26.71], [-5.92, 9.71, 26.85], [0.0, 8.53, 6.69], [1.99, 10.22, 7.04], [-5.95, 6.34, 6.88], [-3.98, 4.15, 6.92], [1.98, 10.38, 9.58], [-3.98, 4.27, 9.6], [3.98, 8.25, 9.49], [-5.97, 6.12, 9.71], [0.0, 12.29, 12.41], [-5.97, 6.17, 12.49], [1.99, 10.17, 12.49], [3.98, 8.05, 12.57], [-5.97, 6.25, 15.23], [3.98, 8.14, 15.31], [-3.98, 4.13, 15.31], [1.99, 10.03, 15.39], [0.0, 8.22, 18.05], [1.99, 10.11, 18.13], [-5.97, 6.1, 18.13], [3.98, 12.0, 18.21], [1.99, 10.2, 20.88], [-3.98, 4.07, 20.96], [3.98, 8.08, 20.96], [1.99, 13.97, 21.04], [-0.05, 12.14, 23.7], [1.95, 13.96, 23.8], [1.97, 10.04, 23.77], [-3.99, 7.85, 23.94], [1.9, 14.04, 26.58], [0.22, 8.09, 26.31], [-0.23, 11.92, 26.4], [1.96, 9.96, 26.48], [3.98, 8.53, 6.69], [-1.98, 2.2, 7.04], [-1.98, 6.34, 6.88], [-0.01, 4.15, 6.92], [-1.99, 2.36, 9.58], [-0.0, 4.27, 9.6], [0.01, 0.23, 9.49], [-1.99, 6.12, 9.71], [-3.98, 4.28, 12.41], [-1.99, 6.17, 12.49], [-1.99, 2.16, 12.49], [-0.0, 0.04, 12.57], [-1.99, 6.25, 15.23], [-0.0, 0.12, 15.31], [-0.0, 4.13, 15.31], [-1.99, 2.01, 15.39], [3.98, 8.22, 18.05], [-1.99, 2.1, 18.13], [-1.99, 6.1, 18.13], [-0.0, 3.98, 18.21], [-1.99, 2.18, 20.88], [-0.0, 4.07, 20.96], [-0.0, 0.06, 20.96], [-1.99, 5.96, 21.04], [-3.99, 4.13, 23.69], [-1.98, 5.94, 23.87], [-1.94, 2.02, 23.89], [-0.01, 7.85, 23.81], [-2.0, 5.97, 26.51], [3.91, 8.26, 26.35], [-3.92, 4.01, 26.45], [5.88, 9.84, 26.7], [-2.47, 3.14, 47.06], [-4.06, 6.34, 47.07], [-4.05, 6.35, 43.68], [-2.48, 3.14, 43.67], [-2.47, 3.14, 40.26], [-4.06, 6.34, 40.26], [-4.06, 6.34, 36.86], [-2.47, 3.14, 36.86], [-2.47, 3.14, 33.45], [-4.08, 6.37, 33.33], [-4.1, 6.64, 29.95], [-2.46, 3.07, 29.87], [-5.65, 9.55, 47.06], [0.71, 4.74, 47.07], [0.72, 4.75, 43.68], [-5.66, 9.55, 43.67], [-5.65, 9.55, 40.26], [0.71, 4.74, 40.26], [0.71, 4.74, 36.86], [-5.65, 9.55, 36.86], [-5.68, 9.58, 33.55], [0.69, 4.79, 33.37], [0.53, 4.76, 30.04], [-5.67, 9.8, 30.16], [3.89, 6.34, 47.06], [2.3, 9.55, 47.07], [2.31, 9.56, 43.68], [3.89, 6.34, 43.67], [3.89, 6.34, 40.26], [2.3, 9.55, 40.26], [2.3, 9.55, 36.86], [3.89, 6.34, 36.86], [3.89, 6.34, 33.48], [2.3, 9.53, 33.41], [2.4, 9.31, 30.13], [3.82, 6.18, 29.9], [0.71, 12.75, 47.06], [7.07, 7.94, 47.07], [7.09, 7.95, 43.68], [0.7, 12.75, 43.67], [0.71, 12.75, 40.26], [7.07, 7.95, 40.26], [7.07, 7.95, 36.86], [0.71, 12.75, 36.86], [0.75, 12.76, 33.44], [7.07, 7.93, 33.3], [7.32, 7.88, 29.89], [0.87, 12.6, 29.77], [-0.88, 7.95, 47.06], [-2.47, 11.15, 47.07], [-2.46, 11.16, 43.68], [-0.89, 7.94, 43.67], [-0.88, 7.95, 40.26], [-2.47, 11.15, 40.26], [-2.47, 11.15, 36.86], [-0.88, 7.95, 36.86], [-0.92, 7.97, 33.51], [-2.47, 11.19, 33.46], [-2.51, 11.3, 30.22], [-1.03, 8.12, 30.05]], "relaxed_positions_A": [[-3.97, 8.53, 6.69], [-1.98, 10.22, 7.04], [5.98, 6.34, 6.88], [-0.01, 12.16, 6.92], [-1.99, 10.38, 9.58], [-0.0, 12.29, 9.6], [0.01, 8.25, 9.49], [5.96, 6.12, 9.71], [3.98, 4.28, 12.41], [5.97, 6.17, 12.49], [-1.99, 10.17, 12.49], [0.0, 8.05, 12.57], [5.97, 6.25, 15.23], [0.0, 8.14, 15.31], [0.0, 12.15, 15.31], [-1.99, 10.03, 15.39], [-3.98, 8.22, 18.05], [-1.99, 10.11, 18.13], [5.97, 6.1, 18.13], [0.0, 12.0, 18.21], [-1.99, 10.2, 20.88], [0.0, 12.08, 20.96], [0.0, 8.08, 20.96], [-1.99, 13.97, 21.04], [3.98, 4.14, 23.78], [5.95, 6.06, 23.87], [-2.02, 10.0, 23.96], [-0.01, 15.96, 23.89], [5.91, 6.15, 26.51], [-3.97, 7.92, 26.46], [-3.77, 11.82, 26.54], [-1.89, 9.66, 26.79], [0.0, 0.51, 6.69], [1.99, 2.2, 7.04], [2.0, 6.34, 6.88], [3.97, 4.15, 6.92], [1.98, 2.36, 9.58], [3.98, 4.27, 9.6], [-3.97, 8.25, 9.49], [1.99, 6.12, 9.71], [0.0, 4.28, 12.41], [1.99, 6.17, 12.49], [1.99, 2.16, 12.49], [-3.98, 8.05, 12.57], [1.99, 6.25, 15.23], [-3.98, 8.14, 15.31], [3.98, 4.13, 15.31], [1.99, 2.01, 15.39], [0.0, 0.21, 18.05], [1.99, 2.1, 18.13], [1.99, 6.1, 18.13], [-3.98, 12.0, 18.21], [1.99, 2.18, 20.88], [3.98, 4.07, 20.96], [-3.98, 8.08, 20.96], [1.99, 5.96, 21.04], [0.05, 4.15, 23.78], [2.02, 6.0, 23.82], [-5.95, 10.04, 24.01], [3.99, 7.96, 23.77], [2.03, 6.34, 26.53], [-0.04, 16.09, 26.52], [0.2, 4.11, 26.77], [-5.91, 9.77, 26.79], [0.0, 8.53, 6.69], [1.99, 10.22, 7.04], [-5.95, 6.34, 6.88], [-3.98, 4.15, 6.92], [1.98, 10.38, 9.58], [-3.98, 4.27, 9.6], [3.98, 8.25, 9.49], [-5.97, 6.12, 9.71], [0.0, 12.29, 12.41], [-5.97, 6.17, 12.49], [1.99, 10.17, 12.49], [3.98, 8.05, 12.57], [-5.97, 6.25, 15.23], [3.98, 8.14, 15.31], [-3.98, 4.13, 15.31], [1.99, 10.03, 15.39], [0.0, 8.22, 18.05], [1.99, 10.11, 18.13], [-5.97, 6.1, 18.13], [3.98, 12.0, 18.21], [1.99, 10.2, 20.88], [-3.98, 4.07, 20.96], [3.98, 8.08, 20.96], [1.99, 13.97, 21.04], [-0.05, 12.16, 23.71], [1.95, 14.0, 23.85], [1.96, 10.08, 23.78], [-3.99, 7.91, 23.89], [1.92, 14.09, 26.52], [0.15, 8.17, 26.26], [-0.24, 11.96, 26.4], [1.96, 10.01, 26.45], [3.98, 8.53, 6.69], [-1.98, 2.2, 7.04], [-1.98, 6.34, 6.88], [-0.01, 4.15, 6.92], [-1.99, 2.36, 9.58], [-0.0, 4.27, 9.6], [0.01, 0.23, 9.49], [-1.99, 6.12, 9.71], [-3.98, 4.28, 12.41], [-1.99, 6.17, 12.49], [-1.99, 2.16, 12.49], [0.0, 0.04, 12.57], [-1.99, 6.25, 15.23], [0.0, 0.12, 15.31], [0.0, 4.13, 15.31], [-1.99, 2.01, 15.39], [3.98, 8.22, 18.05], [-1.99, 2.1, 18.13], [-1.99, 6.1, 18.13], [0.0, 3.98, 18.21], [-1.99, 2.18, 20.88], [0.0, 4.07, 20.96], [0.0, 0.06, 20.96], [-1.99, 5.96, 21.04], [-3.97, 4.14, 23.71], [-1.98, 5.97, 23.88], [-1.94, 2.07, 23.9], [-0.01, 7.92, 23.76], [-1.97, 6.08, 26.49], [3.93, 8.32, 26.31], [-3.93, 4.08, 26.45], [5.9, 9.92, 26.67], [-2.48, 3.15, 46.94], [-4.07, 6.36, 46.94], [-4.06, 6.37, 43.55], [-2.48, 3.15, 43.55], [-2.48, 3.15, 40.14], [-4.07, 6.36, 40.14], [-4.07, 6.36, 36.74], [-2.48, 3.15, 36.74], [-2.47, 3.15, 33.3], [-4.08, 6.38, 33.31], [-4.1, 6.62, 29.86], [-2.49, 3.12, 29.88], [-5.66, 9.56, 46.94], [0.7, 4.75, 46.94], [0.72, 4.76, 43.55], [-5.67, 9.56, 43.55], [-5.66, 9.56, 40.14], [0.7, 4.75, 40.14], [0.7, 4.75, 36.74], [-5.66, 9.56, 36.74], [-5.68, 9.59, 33.41], [0.67, 4.78, 33.3], [0.53, 4.75, 29.82], [-5.67, 9.78, 30.12], [3.89, 6.36, 46.94], [2.29, 9.56, 46.94], [2.31, 9.57, 43.55], [3.88, 6.36, 43.55], [3.89, 6.36, 40.14], [2.29, 9.56, 40.14], [2.29, 9.56, 36.74], [3.89, 6.36, 36.74], [3.88, 6.34, 33.33], [2.31, 9.53, 33.36], [2.4, 9.32, 30.01], [3.81, 6.2, 29.91], [0.7, 12.77, 46.94], [7.07, 7.96, 46.94], [7.08, 7.97, 43.55], [0.7, 12.77, 43.55], [0.7, 12.77, 40.14], [7.07, 7.96, 40.14], [7.07, 7.96, 36.74], [0.7, 12.77, 36.74], [0.75, 12.76, 33.28], [7.08, 7.93, 33.3], [7.27, 7.9, 29.81], [0.83, 12.64, 29.81], [-0.89, 7.96, 46.94], [-2.48, 11.17, 46.94], [-2.47, 11.17, 43.55], [-0.89, 7.96, 43.55], [-0.89, 7.96, 40.14], [-2.48, 11.17, 40.14], [-2.48, 11.17, 36.74], [-0.89, 7.96, 36.74], [-0.91, 7.96, 33.36], [-2.46, 11.19, 33.4], [-2.51, 11.31, 30.1], [-1.04, 8.14, 30.01]], "largest_force_eV_per_A": 0.051}, "run_times": ["structure search with the learned potential PET-MAD and D3 (188 atoms): 194 s on 16 vCPUs (AMD EPYC).", "r²SCAN+rVV10 potentials and edges of a bulk crystal in our DFT code, 2 runs (2 to 4 atoms): 4 to 5 s each on 16 vCPUs (AMD EPYC).", "HSE06 band edges of a bulk crystal in our DFT code, 2 runs (2 to 4 atoms): 5 s each on 16 vCPUs (AMD EPYC).", "r²SCAN+rVV10 relaxation of a slab in our DFT code, 3 runs (60 to 188 atoms): 28 to 1,287 s each on 16 vCPUs (AMD EPYC).", "r²SCAN+rVV10 single point of a slab in our DFT code, 3 runs (60 to 188 atoms): 38 to 273 s each on 16 vCPUs (AMD EPYC)."]}